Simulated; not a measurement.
{"material": "Pm-3m TbMg(100) on F-43m ZnSe(100)", "family": "metals on semiconductors and insulators", "design": {"substrate": "ZnSe", "film": "TbMg", "fit": 1}, "method": "One abrupt interface between two stoichiometric slabs in vacuum, at 0 K, with the film strained to the substrate. Indices are on the axes of each space group's standard setting. Each crystal was relaxed beforehand in r²SCAN+rVV10 in VASP. The learned potential PET-MAD ranked its faces and endings, and with D3 chose the arrangement, and but for magnetic metals and some other magnets set the film's thinning and inner displacements and each slab's far face, which DFT holds as they are. r²SCAN+rVV10 in our DFT code (PAW, 480 eV, dipole correction) relaxed up to 6 Å on each side of the interface, and the same atoms of each slab alone, for up to three pairs of endings. The values are those of the pair with the highest work of separation less the cost of its two cuts, which is the potential's less what the bare slabs gain in DFT. Band edges are those of the unstrained bulk crystals in HSE06, plus any spin–orbit shift from r²SCAN in VASP, lined up by the atoms' potentials in each slab's middle, and followed to the interface along any field there.", "check_against_measurements": {"summary": "The barriers were compared with published measurements on 249 pairs, whatever face was measured and with a pair's two barriers related by its measured gap, and were 0.45 eV off for electrons and 0.53 for holes (root mean square), with the largest misses on wide gaps. Their differences between two substrates under one metal beat predicting none, though for electrons only narrowly without the gaps of over 5 eV, but those between two metals on one substrate didn't: they were 0.44 eV off against 0.38, though 70% of those measured at 0.2 eV or more had the right sign. The works were compared with those of 62 pairs, mostly from liquid drops on ceramics or glass and then raised by 28% (the median by which the solid metals' calculated surface energies exceed their liquids' measured surface tensions), and were 0.76 J/m² too high on average, most of all on nitrides, SiC and diamond, and their differences were worse than predicting none (1.04 against 0.54 J/m²). The dipole is unchecked. Where two metals' barriers were calculated to differ by 0.65 eV or more, the measured difference was typically a third of that, so a ranking of metals is the calculation's, and may not hold in real contacts. The 25 electron barriers that were calculated at 0.6 eV or less, with 1.5 eV or more for holes, were 0.5 eV too low on average. About a fifth of the library was added after this comparison: most of its magnets, ordered alloys and semimetals, every crystal of over 24 atoms, and those with Pr, Nd or a noble gas. Eleven electron barriers with those metals, seven of them Cr's, were then 0.77 eV off, or 0.43 without Cr on BN, which was 2.2 eV too low. Three more were stopped unfinished.", "properties": {"electron barrier": {"bar": "missed, with an error in a change of substrate of 0.63 eV, against a bar of 0.40 and 1.31 for predicting no change", "least_change_taken_as_resolved": "0.65 eV"}, "hole barrier": {"bar": "missed, with an error in a change of substrate of 0.80 eV, against a bar of 0.40 and 1.71 for predicting no change", "least_change_taken_as_resolved": "0.8 eV"}}, "failed": {"a barrier's change between two metals on one substrate": "an error of 0.44 eV, against a bar of 0.40 and 0.38 for predicting no change", "work of separation": "an error in a change of 1.04 J/m², against a bar of 0.45 and 0.54 for predicting no change"}}, "known_limit": "Against measurements of liquid metals on crystals with a gap, this method's works of separation did worse than predicting no change. They are those of ideal, clean faces, and can be many times the measured ones, above all on diamond, SiC and nitrides. Where our DFT code holds a lanthanide's 4f shell in the core, it uses pslibrary's PAW files with an added f projector. That projector was set by agreement with VASP, so a repeat in VASP isn't wholly independent. Our DFT code often warns that a k-mesh, which is shifted off Γ, lacks the crystal's symmetry. For 107 bulk crystals with that warning, the HSE06 gaps were within 0.1 eV of VASP's. Its effect on the slabs is untested.", "warnings": ["The 4f electrons of Tb are held in the core, as for a trivalent atom, by pslibrary's PAW files with an added f projector that was set by agreement with VASP.", "Nothing tests how far the two crystals would react in time, or whether this interface could be grown. Other faces, endings or oxygen contents can give very different values."], "caution": "Some of these results are doubtful; see the notes after them.", "substrate": {"formula": "ZnSe", "space_group": "F-43m", "lattice_lengths_A": [5.645, 5.645, 5.645], "face": "(100)", "cells_in_the_ending": 2, "outer_planes_before_relaxing": "Se, Zn₂ at 1.4 Å, Se₂ at 2.8 Å", "on_the_relaxed_bare_face": "each element's outermost atom lies at a depth of 0.0 Å for Se and 1.7 Å for Zn", "hse06_gap_eV": 2.34, "r2scan_rvv10_gap_without_spin_orbit_coupling_eV": 1.87, "spin_orbit_coupling_included": true, "bare_ionisation_energy_eV": 7.24, "bare_electron_affinity_eV": 4.89}, "film": {"formula": "TbMg", "space_group": "Pm-3m", "lattice_lengths_A": [3.788, 3.788, 3.788], "face": "(100)", "cells_in_the_ending": 1, "outer_planes_before_relaxing": "Tb, Mg at 1.9 Å", "on_the_relaxed_bare_face": "each element's outermost atom lies at a depth of 0.0 Å for Tb and 1.8 Å for Mg", "note": "The lattice lengths are the unstrained crystal's, and the bare levels the strained film's.", "bare_work_function_eV": 2.92}, "fit": "9 cells of TbMg(100) on 8 of ZnSe(100), with [001] along [001], in 127.5 Å² and 184 atoms; the film is strained by −0.7% and −0.7% in the plane and +0.9% along its normal", "values": {"electron_barrier_eV": 0.76, "hole_barrier_eV": 1.58, "work_of_separation_J_per_m2": 2.76, "shortest_distance_across_A": 2.62, "interface_dipole_eV": -2.74}, "standard_errors": {}, "definitions": {"electron_barrier_eV": "The substrate's conduction edge less the Fermi level.", "hole_barrier_eV": "The Fermi level less the substrate's valence edge.", "work_of_separation_J_per_m2": "The energy to part the interface into two relaxed slabs, with the film still strained.", "shortest_distance_across_A": "The shortest distance between an atom of the substrate and one of the film.", "interface_dipole_eV": "How far joining raises the film's levels against the substrate's, from where a common vacuum level puts them."}, "search": ["the learned potential PET-MAD, with D3's dispersion, relaxed 32 placings of 4 pairs of endings, and has a work of separation of 2.69 J/m² for this one", "ZnSe(100) is made neutral by a partly filled outer plane, and ends, before relaxing and in 2 cells of its face, in Se, Zn₂ at 1.4 Å, Se₂ at 2.8 Å", "TbMg ends, before relaxing and in one cell of its face, in Tb, Mg at 1.9 Å", "the potential has no spin, and was given Y in place of Tb"], "other_endings": ["in the same DFT with ZnSe ending in Zn, Se₂ at 1.4 Å, Zn₂ at 2.8 Å, which ranks 0.30 J/m² behind: electron barrier 0.29 eV, hole barrier 2.05 eV, dipole −0.89 eV and work of separation 2.17 J/m², with a bare ionisation energy of 5.85 eV for ZnSe and Mg–Zn nearest across (its joined cell's furthest atom, of Zn, moved 2.01 Å; less sure, for charge in r²SCAN's own bands, a rearranged joined cell, a rearranged bare slab and the start of a reaction or of mixing)", "in the same DFT with TbMg ending in Mg, Tb at 1.9 Å, which ranks 1.33 J/m² behind: electron barrier 0.94 eV, hole barrier 1.40 eV, dipole −2.27 eV and work of separation 1.43 J/m², with a bare work function of 3.57 eV for TbMg and Mg–Se nearest across (its joined cell's furthest atom, of Se, moved 1.19 Å; less sure, for the start of a reaction or of mixing)"], "bonding": "shortest distance across 2.62 Å (Mg–Se, the film's atom first); contacts within 1.17 times their covalent radii and 0.7 Å of both atoms' shortest: Mg–Se 3.1 per nm² at 2.62–2.82 Å, Tb–Se 16.5 per nm² at 2.72–3.38 Å, Tb–Zn 18.8 per nm² at 2.82–3.51 Å", "structure": {"cell_A": [[7.983, 7.983, 0.0], [-7.983, 7.983, 0.0], [0.0, 0.0, 48.0]], "symbols": "Se Zn Zn Se Se Zn Zn Se Se Zn Zn Se Se Zn Zn Se Se Zn Zn Se Se Zn Zn Se Se Zn Zn Se Se Zn Zn Se Se Zn Zn Se Se Zn Zn Se Se Zn Zn Se Se Zn Zn Se Se Zn Zn Se Se Zn Zn Se Se Zn Zn Se Se Zn Zn Se Se Zn Zn Se Se Zn Zn Se Se Zn Zn Se Se Zn Zn Se Se Zn Zn Se Se Zn Zn Se Se Zn Zn Se Se Zn Zn Se Se Zn Zn Se Se Zn Zn Se Se Zn Zn Se Se Zn Zn Se Mg Tb Mg Tb Mg Tb Mg Tb Mg Tb Mg Tb Mg Tb Mg Tb Mg Tb Mg Tb Mg Tb Mg Tb Mg Tb Mg Tb Mg Tb Mg Tb Mg Tb Mg Tb Mg Tb Mg Tb Mg Tb Mg Tb Mg Tb Mg Tb Mg Tb Mg Tb Mg Tb Mg Tb Mg Tb Mg Tb Mg Tb Mg Tb Mg Tb Mg Tb Mg Tb Mg Tb", "substrate_atoms": 112, "positions_from_the_learned_potential_A": [[-0.01, 1.99, 6.76], [-3.99, 4.48, 8.48], [-0.0, 3.5, 8.48], [1.99, 3.99, 9.8], [-2.0, 3.99, 9.8], [-5.97, 9.98, 11.23], [1.98, 5.99, 11.23], [-0.0, 2.0, 12.64], [-0.0, 5.99, 12.64], [-3.99, 3.99, 14.05], [0.0, 3.99, 14.05], [2.0, 3.99, 15.46], [-2.0, 3.99, 15.46], [-2.0, 5.99, 16.87], [-2.0, 2.0, 16.87], [0.0, 2.0, 18.28], [0.0, 5.99, 18.28], [-3.99, 3.99, 19.69], [0.0, 3.99, 19.69], [2.03, 3.97, 21.11], [-2.0, 4.07, 21.03], [-2.12, 5.97, 22.52], [-1.91, 2.05, 22.29], [0.04, 2.05, 23.73], [-0.03, 5.95, 23.78], [7.15, 8.12, 24.95], [0.46, 4.01, 25.16], [-1.92, 3.58, 26.8], [-4.0, 5.98, 6.76], [-0.0, 0.49, 8.48], [-3.99, 7.49, 8.48], [-2.0, 7.98, 9.8], [-5.99, 7.98, 9.8], [-1.97, 5.99, 11.23], [-2.02, 9.98, 11.23], [-3.99, 5.99, 12.64], [-3.99, 9.98, 12.64], [0.0, 0.0, 14.05], [-3.99, 7.98, 14.05], [-2.0, 7.98, 15.46], [-5.99, 7.98, 15.46], [2.0, 2.0, 16.87], [-5.99, 5.99, 16.87], [-3.99, 5.99, 18.28], [-3.99, 9.98, 18.28], [0.0, 0.0, 19.69], [-3.99, 7.98, 19.69], [-2.02, 8.0, 21.16], [-5.96, 7.94, 21.16], [-5.86, 9.95, 22.51], [1.99, 13.97, 22.64], [-4.01, 5.88, 24.13], [-3.89, 10.04, 24.19], [-4.73, 6.4, 26.64], [-3.16, 8.11, 25.64], [0.59, 0.72, 27.11], [3.98, 5.98, 6.76], [-0.0, 8.48, 8.48], [3.99, 7.49, 8.48], [5.98, 7.98, 9.8], [1.99, 7.98, 9.8], [-1.97, 13.97, 11.23], [5.97, 9.98, 11.23], [3.99, 5.99, 12.64], [3.99, 9.98, 12.64], [0.0, 7.98, 14.05], [3.99, 7.98, 14.05], [5.99, 7.98, 15.46], [2.0, 7.98, 15.46], [2.0, 9.98, 16.87], [2.0, 5.99, 16.87], [3.99, 5.99, 18.28], [3.99, 9.98, 18.28], [0.0, 7.98, 19.69], [3.99, 7.98, 19.69], [5.99, 7.89, 21.15], [1.99, 7.97, 21.06], [1.96, 9.97, 22.37], [2.03, 6.0, 22.45], [3.86, 5.95, 24.05], [4.02, 10.14, 23.62], [2.6, 3.16, 26.17], [4.75, 8.15, 24.77], [3.09, 8.89, 26.89], [-0.01, 9.98, 6.76], [3.99, 4.48, 8.48], [-0.0, 11.48, 8.48], [1.99, 11.98, 9.8], [-2.0, 11.98, 9.8], [2.02, 9.98, 11.23], [1.98, 13.97, 11.23], [-0.0, 9.98, 12.64], [-0.0, 13.97, 12.64], [3.99, 3.99, 14.05], [0.0, 11.97, 14.05], [2.0, 11.97, 15.46], [-2.0, 11.97, 15.46], [5.99, 5.99, 16.87], [-2.0, 9.98, 16.87], [-0.0, 9.98, 18.28], [-0.0, 13.97, 18.28], [3.99, 3.99, 19.69], [0.0, 11.97, 19.69], [1.97, 12.04, 21.12], [-2.0, 11.98, 21.16], [-2.0, 13.9, 22.67], [-1.97, 10.0, 22.56], [0.08, 9.83, 23.96], [0.01, 13.86, 24.16], [-0.55, 7.75, 25.34], [0.29, 11.64, 25.62], [5.43, 5.87, 27.23], [3.16, 8.84, 41.24], [0.5, 8.84, 39.27], [3.16, 8.84, 37.34], [0.5, 8.84, 35.44], [3.16, 8.84, 33.53], [0.51, 8.85, 31.61], [3.1, 8.89, 29.64], [0.43, 9.35, 27.5], [-2.16, 3.52, 41.24], [3.16, 11.5, 39.27], [-2.16, 3.52, 37.34], [3.16, 11.5, 35.44], [-2.16, 3.52, 33.53], [3.14, 11.48, 31.69], [-2.37, 3.51, 29.6], [3.43, 11.57, 25.92], [0.5, 6.18, 41.24], [-2.16, 6.18, 39.27], [0.5, 6.18, 37.34], [-2.16, 6.18, 35.44], [0.5, 6.18, 33.53], [-2.16, 6.23, 31.42], [0.71, 6.37, 29.51], [-1.84, 6.38, 27.59], [5.82, 6.18, 41.24], [3.16, 6.18, 39.27], [5.82, 6.18, 37.34], [3.16, 6.18, 35.44], [5.82, 6.18, 33.53], [3.15, 6.19, 31.65], [5.87, 6.09, 29.8], [2.57, 6.11, 26.65], [0.5, 0.86, 41.24], [5.82, 8.84, 39.27], [0.5, 0.86, 37.34], [5.82, 8.84, 35.44], [0.5, 0.86, 33.53], [5.77, 8.86, 31.58], [0.37, 0.64, 29.79], [5.8, 8.7, 27.64], [3.16, 3.52, 41.24], [0.5, 3.52, 39.27], [3.16, 3.52, 37.34], [0.5, 3.52, 35.44], [3.16, 3.52, 33.53], [0.51, 3.53, 31.55], [3.4, 3.71, 29.54], [0.57, 3.43, 28.11], [0.5, 11.5, 41.24], [-2.16, 11.5, 39.27], [0.5, 11.5, 37.34], [-2.16, 11.5, 35.44], [0.5, 11.5, 33.53], [-2.16, 11.49, 31.72], [0.46, 11.55, 29.76], [-2.55, 11.12, 26.68], [-4.82, 6.18, 41.24], [0.5, 14.16, 39.27], [-4.82, 6.18, 37.34], [0.5, 14.16, 35.44], [-4.82, 6.18, 33.53], [0.55, 14.11, 31.65], [-4.86, 5.81, 29.41], [0.35, 13.85, 27.37], [-2.16, 8.84, 41.24], [-4.82, 8.84, 39.27], [-2.16, 8.84, 37.34], [-4.82, 8.84, 35.44], [-2.16, 8.84, 33.53], [-4.82, 8.85, 31.56], [-2.02, 9.11, 29.59], [-4.78, 8.77, 28.14]], "relaxed_positions_A": [[-0.01, 1.99, 6.76], [-3.99, 4.48, 8.48], [-0.0, 3.5, 8.48], [1.99, 3.99, 9.8], [-2.0, 3.99, 9.8], [-5.97, 9.98, 11.23], [1.98, 5.99, 11.23], [0.0, 2.0, 12.64], [0.0, 5.99, 12.64], [-3.99, 3.99, 14.05], [0.0, 3.99, 14.05], [2.0, 3.99, 15.46], [-2.0, 3.99, 15.46], [-2.0, 5.99, 16.87], [-2.0, 2.0, 16.87], [0.0, 2.0, 18.28], [0.0, 5.99, 18.28], [-3.99, 3.99, 19.69], [0.0, 3.99, 19.69], [2.04, 3.92, 21.1], [-2.01, 4.07, 21.0], [-2.18, 6.01, 22.47], [-1.91, 2.07, 22.3], [0.07, 2.06, 23.69], [-0.06, 5.85, 23.65], [7.15, 8.14, 24.89], [0.62, 4.03, 25.1], [-1.95, 3.66, 26.79], [-4.0, 5.98, 6.76], [-0.0, 0.49, 8.48], [-3.99, 7.49, 8.48], [-2.0, 7.98, 9.8], [-5.99, 7.98, 9.8], [-1.97, 5.99, 11.23], [-2.02, 9.98, 11.23], [-3.99, 5.99, 12.64], [-3.99, 9.98, 12.64], [0.0, 0.0, 14.05], [-3.99, 7.98, 14.05], [-2.0, 7.98, 15.46], [-5.99, 7.98, 15.46], [2.0, 2.0, 16.87], [-5.99, 5.99, 16.87], [-3.99, 5.99, 18.28], [-3.99, 9.98, 18.28], [0.0, 0.0, 19.69], [-3.99, 7.98, 19.69], [-2.02, 8.05, 21.16], [-5.97, 7.91, 21.13], [-5.78, 9.88, 22.55], [1.89, 13.92, 22.59], [-4.1, 5.74, 23.95], [-3.92, 9.96, 24.22], [-4.44, 6.71, 26.17], [-2.63, 8.62, 26.09], [0.66, 0.82, 27.02], [3.98, 5.98, 6.76], [-0.0, 8.48, 8.48], [3.99, 7.49, 8.48], [5.98, 7.98, 9.8], [1.99, 7.98, 9.8], [-1.97, 13.97, 11.23], [5.97, 9.98, 11.23], [3.99, 5.99, 12.64], [3.99, 9.98, 12.64], [0.0, 7.98, 14.05], [3.99, 7.98, 14.05], [5.99, 7.98, 15.46], [2.0, 7.98, 15.46], [2.0, 9.98, 16.87], [2.0, 5.99, 16.87], [3.99, 5.99, 18.28], [3.99, 9.98, 18.28], [0.0, 7.98, 19.69], [3.99, 7.98, 19.69], [5.99, 7.9, 21.14], [1.99, 7.98, 21.05], [1.93, 9.96, 22.44], [2.05, 5.98, 22.4], [3.83, 5.95, 24.04], [4.02, 10.12, 23.61], [2.87, 3.2, 26.07], [4.74, 8.14, 24.74], [3.06, 8.95, 26.84], [-0.01, 9.98, 6.76], [3.99, 4.48, 8.48], [-0.0, 11.48, 8.48], [1.99, 11.98, 9.8], [-2.0, 11.98, 9.8], [2.02, 9.98, 11.23], [1.98, 13.97, 11.23], [0.0, 9.98, 12.64], [0.0, 13.97, 12.64], [3.99, 3.99, 14.05], [0.0, 11.97, 14.05], [2.0, 11.97, 15.46], [-2.0, 11.97, 15.46], [5.99, 5.99, 16.87], [-2.0, 9.98, 16.87], [0.0, 9.98, 18.28], [0.0, 13.97, 18.28], [3.99, 3.99, 19.69], [0.0, 11.97, 19.69], [1.96, 11.98, 21.08], [-1.99, 11.97, 21.18], [-2.02, 13.9, 22.69], [-1.96, 10.03, 22.68], [0.1, 9.77, 24.04], [-0.01, 13.84, 24.18], [-0.42, 7.48, 25.32], [0.13, 11.64, 25.7], [5.58, 6.06, 27.12], [3.15, 8.86, 41.22], [0.49, 8.86, 39.25], [3.15, 8.86, 37.32], [0.48, 8.86, 35.42], [3.15, 8.86, 33.51], [0.52, 8.88, 31.7], [3.07, 8.91, 29.58], [0.28, 9.27, 27.38], [-2.17, 3.54, 41.22], [3.15, 11.52, 39.25], [-2.17, 3.54, 37.32], [3.15, 11.53, 35.42], [-2.18, 3.54, 33.51], [3.13, 11.49, 31.72], [-2.36, 3.52, 29.58], [3.4, 11.65, 25.88], [0.49, 6.2, 41.22], [-2.18, 6.2, 39.25], [0.49, 6.2, 37.32], [-2.18, 6.2, 35.42], [0.48, 6.2, 33.51], [-2.19, 6.21, 31.52], [0.7, 6.39, 29.58], [-1.87, 6.41, 27.69], [5.81, 6.2, 41.22], [3.15, 6.2, 39.25], [5.81, 6.2, 37.32], [3.15, 6.2, 35.42], [5.81, 6.2, 33.51], [3.14, 6.24, 31.7], [5.8, 6.18, 29.73], [2.73, 6.14, 26.75], [0.49, 0.88, 41.22], [5.81, 8.86, 39.25], [0.49, 0.88, 37.32], [5.81, 8.86, 35.42], [0.48, 0.88, 33.51], [5.75, 8.9, 31.6], [0.35, 0.72, 29.74], [5.82, 8.83, 27.59], [3.15, 3.54, 41.22], [0.49, 3.54, 39.25], [3.15, 3.54, 37.32], [0.48, 3.54, 35.42], [3.15, 3.54, 33.51], [0.45, 3.57, 31.57], [3.21, 3.7, 29.79], [0.61, 3.5, 28.0], [0.49, 11.52, 41.22], [-2.18, 11.52, 39.25], [0.49, 11.53, 37.32], [-2.18, 11.53, 35.42], [0.48, 11.53, 33.51], [-2.16, 11.5, 31.68], [0.48, 11.54, 29.7], [-2.45, 11.38, 27.66], [-4.83, 6.2, 41.22], [0.49, 14.18, 39.25], [-4.84, 6.2, 37.32], [0.48, 14.19, 35.42], [-4.84, 6.2, 33.51], [0.54, 14.15, 31.62], [-4.87, 5.8, 29.45], [0.45, 13.97, 27.35], [-2.17, 8.86, 41.22], [-4.84, 8.86, 39.25], [-2.17, 8.86, 37.32], [-4.84, 8.86, 35.42], [-2.18, 8.86, 33.51], [-4.82, 8.87, 31.61], [-1.99, 8.94, 29.78], [-4.73, 8.71, 28.15]], "largest_force_eV_per_A": 0.055}, "notes_on_the_results": {"warnings": ["ZnSe's bare levels, and so the dipole, are those of its partly filled plane, and may be far from a real surface's. So may the line-up, where the crystals hardly bond.", "The joined cell has rearranged, moving an atom of Zn in ZnSe by 2.9 Å and an atom of Tb in TbMg by 1.9 Å, and another search could end elsewhere.", "The crystals have begun to react or mix, and the values include that. These atoms have lost at least half of their shortest bonds to their own crystal, and are bonded to the other: 1 Se of ZnSe (from Zn to Tb), 3 Zn of ZnSe (from Se to Tb) and 3 Se of ZnSe (from Zn to Mg)."]}, "run_times": ["structure search with the learned potential PET-MAD and D3 (184 atoms): 585 s on 16 vCPUs (AMD EPYC).", "r²SCAN+rVV10 potentials and edges of a bulk crystal in our DFT code (2 atoms): 5 s on 16 vCPUs (Intel Xeon).", "HSE06 band edges of a bulk crystal in our DFT code (2 atoms): 6 s on 16 vCPUs (AMD EPYC).", "r²SCAN+rVV10 relaxation of a slab in our DFT code, 7 runs (72 to 184 atoms): 44 to 1,764 s each on 16 vCPUs (AMD EPYC).", "r²SCAN+rVV10 single point of a slab in our DFT code, 3 runs (184 atoms): 496 to 791 s each on 60 vCPUs (Intel Xeon).", "r²SCAN+rVV10 single point of a slab in our DFT code, 4 runs (72 to 112 atoms): 43 to 354 s each on 16 vCPUs (AMD EPYC, Intel Xeon)."]}